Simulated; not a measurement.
{"material": "Fm-3m CaF₂(110) on I4₁/a BaMoO₄(001)", "family": "junctions of semiconductors and insulators", "design": {"substrate": "BaMoO4", "film": "CaF2", "fit": 1}, "method": "One abrupt interface between two stoichiometric slabs in vacuum, at 0 K, with the film strained to the substrate. Indices are on the axes of each space group's standard setting. Each crystal was relaxed beforehand in r²SCAN+rVV10 in VASP. The learned potential PET-MAD ranked its faces and endings, and with D3 chose the arrangement, and but for magnetic metals and some other magnets set the film's thinning and inner displacements and each slab's far face, which DFT holds as they are. r²SCAN+rVV10 in our DFT code (PAW, 480 eV, dipole correction) relaxed up to 6 Å on each side of the interface, and the same atoms of each slab alone, for up to three pairs of endings. The values are those of the pair with the highest work of separation less the cost of its two cuts, which is the potential's less what the bare slabs gain in DFT. Band edges are those of the unstrained bulk crystals in HSE06, plus any spin–orbit shift from r²SCAN in VASP, lined up by the atoms' potentials in each slab's middle, and followed to the interface along any field there.", "check_against_measurements": {"summary": "The valence offsets were compared with published measurements on 103 pairs, whatever face was measured, and the conduction offsets on 40, many of them derived from measured gaps. They were 0.91 and 0.93 eV off (root mean square). Half of the valence offsets were within 0.38 eV, but 19 missed by over 1 eV, and the worst by 3.9 eV. Sorted afterwards, those with a face that is said to be made neutral by a partly filled plane, or with a warning of a field, did no better than predicting no change, and those with a gap of over 6 eV were about 1.2 eV off. The work and the dipole are unchecked. About a fifth of the library was added after this comparison: most of its magnets, ordered alloys and semimetals, every crystal of over 24 atoms, and those with Pr, Nd or a noble gas.", "properties": {"valence offset": {"bar": "missed, with a mean error in a change of 0.92 eV, against a bar of 0.35 and 1.76 for predicting no change", "least_change_taken_as_resolved": "0.95 eV"}, "conduction offset": {"bar": "missed, with a mean error in a change of 0.70 eV, against a bar of 0.35 and 1.42 for predicting no change", "least_change_taken_as_resolved": "0.95 eV"}}}, "known_limit": "Our DFT code often warns that a k-mesh, which is shifted off Γ, lacks the crystal's symmetry. For 107 bulk crystals with that warning, the HSE06 gaps were within 0.1 eV of VASP's. Its effect on the slabs is untested.", "warnings": ["Nothing tests how far the two crystals would react in time, or whether this interface could be grown. Other faces, endings or oxygen contents can give very different values."], "substrate": {"formula": "BaMoO4", "space_group": "I4_1/a", "lattice_lengths_A": [5.588, 5.588, 12.626], "face": "(001)", "cells_in_the_ending": 1, "outer_planes_before_relaxing": "O₂, BaMo at 1.0 Å, O₂ at 2.0 Å", "on_the_relaxed_bare_face": "each element's outermost atom lies at a depth of 0.0 Å for O, 0.9 Å for Ba and 1.0 Å for Mo", "hse06_gap_eV": 5.52, "r2scan_rvv10_gap_without_spin_orbit_coupling_eV": 4.45, "spin_orbit_coupling_included": true, "bare_ionisation_energy_eV": 7.99, "bare_electron_affinity_eV": 2.47}, "film": {"formula": "CaF2", "space_group": "Fm-3m", "lattice_lengths_A": [5.427, 5.427, 5.427], "face": "(110)", "cells_in_the_ending": 1, "outer_planes_before_relaxing": "CaF₂, CaF₂ at 1.9 Å", "on_the_relaxed_bare_face": "each element's outermost atom lies at a depth of 0.0 Å for F and 0.2 Å for Ca", "note": "The lattice lengths are the unstrained crystal's, and the bare levels the strained film's.", "hse06_gap_eV": 9.49, "r2scan_rvv10_gap_without_spin_orbit_coupling_eV": 7.94, "spin_orbit_coupling_included": false, "bare_ionisation_energy_eV": 8.95, "bare_electron_affinity_eV": -0.54}, "fit": "3 cells of CaF₂(110) on 2 of BaMoO₄(001), with [001] along [100], in 62.5 Å² and 162 atoms; the film is strained by +3.0% and −2.9% in the plane and +0.5% along its normal", "values": {"valence_offset_eV": -1.74, "conduction_offset_eV": 2.22, "work_of_separation_J_per_m2": 0.58, "shortest_distance_across_A": 2.46, "interface_dipole_eV": -0.79, "alignment": "straddling (type I), with the lower conduction edge in BaMoO₄ and the higher valence edge in BaMoO₄"}, "standard_errors": {}, "definitions": {"valence_offset_eV": "The film's valence edge less the substrate's.", "conduction_offset_eV": "The film's conduction edge less the substrate's.", "work_of_separation_J_per_m2": "The energy to part the interface into two relaxed slabs, with the film still strained.", "shortest_distance_across_A": "The shortest distance between an atom of the substrate and one of the film.", "interface_dipole_eV": "How far joining raises the film's levels against the substrate's, from where a common vacuum level puts them."}, "search": ["the learned potential PET-MAD, with D3's dispersion, relaxed 32 placings, and has a work of separation of 0.60 J/m² for this one", "BaMoO₄ ends, before relaxing and in one cell of its face, in O₂, BaMo at 1.0 Å, O₂ at 2.0 Å", "CaF₂ ends, before relaxing and in one cell of its face, in CaF₂, CaF₂ at 1.9 Å"], "other_endings": [], "bonding": "shortest distance across 2.46 Å (Ca–O, the film's atom first); contacts within 1.17 times their covalent radii and 0.7 Å of both atoms' shortest: Ca–O 6.4 per nm² at 2.46–2.49 Å, F–Ba 6.4 per nm² at 2.78–3.12 Å", "structure": {"cell_A": [[5.588, 0.0, 0.0], [0.0, 11.176, 0.0], [0.0, 0.0, 50.4]], "symbols": "O O Ba Mo O O O O Ba Mo O O O O Ba Mo O O O O Ba Mo O O O O Ba Mo O O O O Ba Mo O O O O Ba Mo O O O O Ba Mo O O O O Ba Mo O O O O Ba Mo O O O O Ba Mo O O O O Ba Mo O O Ca F F Ca F F Ca F F Ca F F Ca F F Ca F F Ca F F Ca F F Ca F F Ca F F Ca F F Ca F F Ca F F Ca F F Ca F F Ca F F Ca F F Ca F F Ca F F Ca F F Ca F F Ca F F Ca F F Ca F F Ca F F Ca F F Ca F F Ca F F Ca F F Ca F F", "substrate_atoms": 72, "positions_from_the_learned_potential_A": [[1.22, 3.56, 6.7], [4.35, 2.03, 6.7], [2.79, 11.18, 7.64], [5.58, 2.79, 7.69], [4.81, 4.1, 8.64], [0.78, 1.48, 8.63], [3.49, 1.49, 9.8], [2.09, 4.09, 9.8], [5.59, 0.0, 10.78], [2.79, 2.79, 10.79], [1.5, 2.1, 11.78], [4.09, 3.49, 11.78], [4.09, 0.69, 12.95], [1.5, 4.9, 12.95], [0.0, 2.79, 13.94], [2.79, 0.0, 13.94], [2.1, 1.3, 14.93], [3.49, 4.29, 14.93], [0.69, 4.29, 16.1], [4.9, 1.3, 16.1], [2.79, 2.79, 17.1], [0.0, 0.0, 17.1], [4.29, 4.9, 18.09], [1.3, 0.69, 18.09], [1.3, 3.49, 19.26], [4.29, 2.1, 19.26], [2.75, 11.09, 20.21], [0.0, 2.79, 20.26], [4.87, 4.03, 21.3], [0.74, 1.54, 21.28], [3.49, 1.37, 22.22], [2.13, 4.21, 22.23], [5.56, 0.17, 23.63], [2.8, 2.78, 23.05], [1.51, 2.3, 24.14], [4.06, 3.25, 24.19], [1.22, 9.15, 6.7], [4.35, 7.62, 6.7], [2.79, 5.59, 7.64], [5.58, 8.38, 7.69], [4.81, 9.69, 8.64], [0.78, 7.07, 8.63], [3.49, 7.08, 9.8], [2.09, 9.68, 9.8], [5.59, 5.59, 10.78], [2.79, 8.38, 10.79], [1.5, 7.69, 11.78], [4.09, 9.07, 11.78], [4.09, 6.28, 12.95], [1.5, 10.48, 12.95], [0.0, 8.38, 13.94], [2.79, 5.59, 13.94], [2.1, 6.89, 14.93], [3.49, 9.88, 14.93], [0.69, 9.88, 16.1], [4.9, 6.89, 16.1], [2.79, 8.38, 17.1], [0.0, 5.59, 17.1], [4.29, 10.48, 18.09], [1.3, 6.28, 18.09], [1.3, 9.07, 19.26], [4.29, 7.69, 19.26], [2.84, 5.67, 20.21], [0.0, 8.38, 20.28], [4.86, 9.71, 21.21], [0.74, 7.06, 21.21], [3.85, 7.31, 22.25], [1.75, 9.46, 22.29], [0.06, 5.37, 23.69], [2.8, 8.37, 23.21], [1.93, 7.21, 24.23], [3.71, 9.51, 24.23], [0.05, 4.66, 43.49], [1.38, 2.8, 43.69], [4.32, 2.8, 43.7], [2.85, 2.8, 41.84], [4.25, 4.66, 41.72], [1.44, 4.66, 41.72], [0.05, 4.66, 39.79], [1.47, 2.8, 39.82], [4.23, 2.8, 39.82], [2.85, 2.8, 37.88], [4.26, 4.66, 37.88], [1.43, 4.66, 37.88], [0.05, 4.67, 35.95], [1.47, 2.8, 35.95], [4.23, 2.8, 35.95], [2.85, 2.8, 34.03], [4.26, 4.66, 34.02], [1.43, 4.66, 34.03], [0.05, 4.67, 32.1], [1.47, 2.8, 32.1], [4.23, 2.8, 32.1], [2.84, 2.81, 30.16], [4.27, 4.6, 30.13], [1.42, 4.63, 30.13], [0.02, 4.68, 28.12], [1.46, 2.81, 28.1], [4.23, 2.8, 28.02], [2.8, 2.71, 26.25], [4.39, 5.07, 26.11], [1.57, 4.69, 26.04], [0.05, 8.39, 43.49], [1.38, 6.53, 43.69], [4.32, 6.52, 43.7], [2.85, 6.53, 41.84], [4.25, 8.39, 41.72], [1.44, 8.39, 41.72], [0.05, 8.39, 39.79], [1.47, 6.53, 39.82], [4.23, 6.53, 39.82], [2.85, 6.53, 37.88], [4.26, 8.39, 37.88], [1.43, 8.39, 37.88], [0.05, 8.39, 35.95], [1.47, 6.53, 35.95], [4.23, 6.53, 35.95], [2.85, 6.53, 34.03], [4.26, 8.39, 34.02], [1.43, 8.39, 34.03], [0.05, 8.39, 32.1], [1.47, 6.53, 32.1], [4.23, 6.53, 32.1], [2.84, 6.5, 30.21], [4.25, 8.41, 30.18], [1.45, 8.37, 30.18], [0.06, 8.39, 28.27], [1.41, 6.47, 28.26], [4.19, 6.48, 28.35], [2.78, 6.61, 26.49], [4.23, 8.29, 26.5], [1.47, 8.49, 26.48], [0.05, 0.94, 43.49], [1.38, 10.25, 43.69], [4.32, 10.25, 43.7], [2.85, 10.25, 41.84], [4.25, 0.94, 41.72], [1.44, 0.94, 41.72], [0.05, 0.94, 39.79], [1.47, 10.25, 39.82], [4.23, 10.25, 39.82], [2.85, 10.25, 37.88], [4.26, 0.94, 37.88], [1.43, 0.94, 37.88], [0.05, 0.94, 35.95], [1.47, 10.25, 35.95], [4.23, 10.25, 35.95], [2.85, 10.25, 34.03], [4.26, 0.94, 34.02], [1.43, 0.94, 34.03], [0.05, 0.94, 32.1], [1.47, 10.25, 32.1], [4.23, 10.25, 32.1], [2.85, 10.27, 30.21], [4.27, 0.99, 30.12], [1.43, 0.99, 30.14], [0.1, 0.93, 28.15], [1.51, 10.28, 28.35], [4.29, 10.31, 28.28], [2.94, 10.15, 26.5], [4.22, 0.83, 26.0], [1.46, 0.7, 26.23]], "relaxed_positions_A": [[1.22, 3.56, 6.7], [4.35, 2.03, 6.7], [2.79, 11.18, 7.64], [5.58, 2.79, 7.69], [4.81, 4.1, 8.64], [0.78, 1.48, 8.63], [3.49, 1.49, 9.8], [2.09, 4.09, 9.8], [5.59, 0.0, 10.78], [2.79, 2.79, 10.79], [1.5, 2.1, 11.78], [4.09, 3.49, 11.78], [4.09, 0.69, 12.95], [1.5, 4.9, 12.95], [0.0, 2.79, 13.94], [2.79, 0.0, 13.94], [2.1, 1.3, 14.93], [3.49, 4.29, 14.93], [0.69, 4.29, 16.1], [4.9, 1.3, 16.1], [2.79, 2.79, 17.1], [0.0, 0.0, 17.1], [4.29, 4.9, 18.09], [1.3, 0.69, 18.09], [1.3, 3.49, 19.26], [4.29, 2.1, 19.26], [2.75, 11.09, 20.19], [0.0, 2.79, 20.25], [4.86, 4.03, 21.3], [0.74, 1.54, 21.28], [3.48, 1.36, 22.23], [2.14, 4.22, 22.24], [5.55, 0.17, 23.57], [2.8, 2.78, 23.05], [1.51, 2.3, 24.14], [4.05, 3.24, 24.18], [1.22, 9.15, 6.7], [4.35, 7.62, 6.7], [2.79, 5.59, 7.64], [5.58, 8.38, 7.69], [4.81, 9.69, 8.64], [0.78, 7.07, 8.63], [3.49, 7.08, 9.8], [2.09, 9.68, 9.8], [5.59, 5.59, 10.78], [2.79, 8.38, 10.79], [1.5, 7.69, 11.78], [4.09, 9.07, 11.78], [4.09, 6.28, 12.95], [1.5, 10.48, 12.95], [0.0, 8.38, 13.94], [2.79, 5.59, 13.94], [2.1, 6.89, 14.93], [3.49, 9.88, 14.93], [0.69, 9.88, 16.1], [4.9, 6.89, 16.1], [2.79, 8.38, 17.1], [0.0, 5.59, 17.1], [4.29, 10.48, 18.09], [1.3, 6.28, 18.09], [1.3, 9.07, 19.26], [4.29, 7.69, 19.26], [2.84, 5.67, 20.2], [0.0, 8.38, 20.28], [4.86, 9.71, 21.21], [0.74, 7.06, 21.21], [3.84, 7.29, 22.25], [1.76, 9.47, 22.28], [0.05, 5.38, 23.64], [2.8, 8.37, 23.19], [1.92, 7.23, 24.22], [3.7, 9.5, 24.22], [0.05, 4.66, 43.46], [1.37, 2.8, 43.66], [4.32, 2.8, 43.67], [2.84, 2.8, 41.81], [4.25, 4.66, 41.69], [1.44, 4.66, 41.69], [0.05, 4.66, 39.76], [1.47, 2.8, 39.79], [4.23, 2.8, 39.79], [2.85, 2.8, 37.85], [4.26, 4.66, 37.85], [1.43, 4.66, 37.85], [0.05, 4.66, 35.92], [1.46, 2.8, 35.92], [4.23, 2.8, 35.92], [2.85, 2.8, 34.0], [4.26, 4.66, 33.99], [1.43, 4.66, 34.0], [0.05, 4.66, 32.07], [1.46, 2.8, 32.07], [4.23, 2.8, 32.07], [2.84, 2.81, 30.12], [4.27, 4.6, 30.12], [1.43, 4.63, 30.11], [0.02, 4.68, 28.08], [1.46, 2.81, 28.1], [4.22, 2.8, 28.02], [2.8, 2.71, 26.23], [4.38, 5.06, 26.1], [1.56, 4.68, 26.04], [0.05, 8.39, 43.46], [1.37, 6.52, 43.66], [4.32, 6.52, 43.67], [2.84, 6.52, 41.81], [4.25, 8.39, 41.69], [1.44, 8.39, 41.69], [0.05, 8.39, 39.76], [1.47, 6.53, 39.79], [4.23, 6.53, 39.79], [2.85, 6.53, 37.85], [4.26, 8.39, 37.85], [1.43, 8.39, 37.85], [0.05, 8.39, 35.92], [1.46, 6.53, 35.92], [4.23, 6.53, 35.92], [2.85, 6.53, 34.0], [4.26, 8.39, 33.99], [1.43, 8.39, 34.0], [0.05, 8.39, 32.07], [1.46, 6.53, 32.07], [4.23, 6.53, 32.07], [2.84, 6.5, 30.18], [4.24, 8.4, 30.17], [1.45, 8.37, 30.17], [0.06, 8.38, 28.25], [1.41, 6.47, 28.25], [4.19, 6.48, 28.33], [2.77, 6.61, 26.46], [4.23, 8.29, 26.5], [1.47, 8.5, 26.49], [0.05, 0.94, 43.46], [1.37, 10.25, 43.66], [4.32, 10.25, 43.67], [2.84, 10.25, 41.81], [4.25, 0.94, 41.69], [1.44, 0.94, 41.69], [0.05, 0.94, 39.76], [1.47, 10.25, 39.79], [4.23, 10.25, 39.79], [2.85, 10.25, 37.85], [4.26, 0.94, 37.85], [1.43, 0.94, 37.85], [0.05, 0.94, 35.92], [1.46, 10.25, 35.92], [4.23, 10.25, 35.92], [2.85, 10.25, 34.0], [4.26, 0.94, 33.99], [1.43, 0.94, 34.0], [0.05, 0.94, 32.07], [1.46, 10.25, 32.07], [4.23, 10.25, 32.07], [2.85, 10.27, 30.18], [4.27, 0.99, 30.1], [1.43, 0.99, 30.13], [0.09, 0.93, 28.12], [1.5, 10.29, 28.34], [4.29, 10.31, 28.27], [2.94, 10.15, 26.48], [4.24, 0.83, 26.01], [1.49, 0.71, 26.24]], "largest_force_eV_per_A": 0.038}, "run_times": ["structure search with the learned potential PET-MAD and D3 (162 atoms): 440 s on 16 vCPUs (AMD EPYC).", "r²SCAN+rVV10 potentials and edges of a bulk crystal in our DFT code, 2 runs (3 to 12 atoms): 6 to 9 s each on 16 vCPUs (AMD EPYC, Intel Xeon).", "HSE06 band edges of a bulk crystal in our DFT code, 2 runs (3 to 12 atoms): 5 to 9 s each on 16 vCPUs (AMD EPYC, Intel Xeon).", "r²SCAN+rVV10 relaxation of a slab in our DFT code, 3 runs (72 to 162 atoms): 40 to 325 s each on 16 vCPUs (AMD EPYC).", "r²SCAN+rVV10 single point of a slab in our DFT code, 3 runs (72 to 162 atoms): 21 to 103 s each on 16 vCPUs (AMD EPYC)."]}